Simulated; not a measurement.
{"material": "Fm-3m Au(100) on R-3m NaN₃(01-12)", "family": "metals on semiconductors and insulators", "design": {"substrate": "NaN3", "film": "Au", "fit": 1}, "method": "One abrupt interface between two stoichiometric slabs in vacuum, at 0 K, with the film strained to the substrate. Indices are on the axes of each space group's standard setting. Each crystal was relaxed beforehand in r²SCAN+rVV10 in VASP. The learned potential PET-MAD ranked its faces and endings, and with D3 chose the arrangement, and but for magnetic metals and some other magnets set the film's thinning and inner displacements and each slab's far face, which DFT holds as they are. r²SCAN+rVV10 in our DFT code (PAW, 480 eV, dipole correction) relaxed up to 6 Å on each side of the interface, and the same atoms of each slab alone, for up to three pairs of endings. The values are those of the pair with the highest work of separation less the cost of its two cuts, which is the potential's less what the bare slabs gain in DFT. Band edges are those of the unstrained bulk crystals in HSE06, plus any spin–orbit shift from r²SCAN in VASP, lined up by the atoms' potentials in each slab's middle, and followed to the interface along any field there.", "check_against_measurements": {"summary": "The barriers were compared with published measurements on 249 pairs, whatever face was measured and with a pair's two barriers related by its measured gap, and were 0.45 eV off for electrons and 0.53 for holes (root mean square), with the largest misses on wide gaps. Their differences between two substrates under one metal beat predicting none, though for electrons only narrowly without the gaps of over 5 eV, but those between two metals on one substrate didn't: they were 0.44 eV off against 0.38, though 70% of those measured at 0.2 eV or more had the right sign. The works were compared with those of 62 pairs, mostly from liquid drops on ceramics or glass and then raised by 28% (the median by which the solid metals' calculated surface energies exceed their liquids' measured surface tensions), and were 0.76 J/m² too high on average, most of all on nitrides, SiC and diamond, and their differences were worse than predicting none (1.04 against 0.54 J/m²). The dipole is unchecked. Where two metals' barriers were calculated to differ by 0.65 eV or more, the measured difference was typically a third of that, so a ranking of metals is the calculation's, and may not hold in real contacts. The 25 electron barriers that were calculated at 0.6 eV or less, with 1.5 eV or more for holes, were 0.5 eV too low on average. About a fifth of the library was added after this comparison: most of its magnets, ordered alloys and semimetals, every crystal of over 24 atoms, and those with Pr, Nd or a noble gas. Eleven electron barriers with those metals, seven of them Cr's, were then 0.77 eV off, or 0.43 without Cr on BN, which was 2.2 eV too low. Three more were stopped unfinished.", "properties": {"electron barrier": {"bar": "missed, with an error in a change of substrate of 0.63 eV, against a bar of 0.40 and 1.31 for predicting no change", "least_change_taken_as_resolved": "0.65 eV"}, "hole barrier": {"bar": "missed, with an error in a change of substrate of 0.80 eV, against a bar of 0.40 and 1.71 for predicting no change", "least_change_taken_as_resolved": "0.8 eV"}}, "failed": {"a barrier's change between two metals on one substrate": "an error of 0.44 eV, against a bar of 0.40 and 0.38 for predicting no change", "work of separation": "an error in a change of 1.04 J/m², against a bar of 0.45 and 0.54 for predicting no change"}}, "warnings": ["Nothing tests how far the two crystals would react in time, or whether this interface could be grown. Other faces, endings or oxygen contents can give very different values."], "caution": "Some of these results are doubtful; see the notes after them.", "substrate": {"formula": "NaN3", "space_group": "R-3m", "lattice_lengths_A": [3.551, 3.551, 15.253], "face": "(01-12)", "cells_in_the_ending": 1, "outer_planes_before_relaxing": "N, NaN at 0.4 Å, N at 0.9 Å, N at 2.9 Å", "on_the_relaxed_bare_face": "each element's outermost atom lies at a depth of 0.0 Å for N and 0.3 Å for Na", "hse06_gap_eV": 5.24, "r2scan_rvv10_gap_without_spin_orbit_coupling_eV": 4.34, "spin_orbit_coupling_included": false, "bare_ionisation_energy_eV": 5.93, "bare_electron_affinity_eV": 0.69}, "film": {"formula": "Au", "space_group": "Fm-3m", "lattice_lengths_A": [4.112, 4.112, 4.112], "face": "(100)", "cells_in_the_ending": 1, "outer_planes_before_relaxing": "Au, Au at 2.1 Å", "note": "The lattice lengths are the unstrained crystal's, and the bare levels the strained film's.", "bare_work_function_eV": 5.18}, "fit": "7 cells of Au(100) on 3 of NaN₃(01-12), with [01-3] along [20-2-1], in 58.4 Å² and 126 atoms; the film is strained by +2.7% and −3.9% in the plane and +0.8% along its normal", "values": {"electron_barrier_eV": 3.49, "hole_barrier_eV": 1.74, "work_of_separation_J_per_m2": 0.47, "shortest_distance_across_A": 2.56, "interface_dipole_eV": 0.99}, "standard_errors": {}, "definitions": {"electron_barrier_eV": "The substrate's conduction edge less the Fermi level.", "hole_barrier_eV": "The Fermi level less the substrate's valence edge.", "work_of_separation_J_per_m2": "The energy to part the interface into two relaxed slabs, with the film still strained.", "shortest_distance_across_A": "The shortest distance between an atom of the substrate and one of the film.", "interface_dipole_eV": "How far joining raises the film's levels against the substrate's, from where a common vacuum level puts them."}, "search": ["the learned potential PET-MAD, with D3's dispersion, relaxed 32 placings, and has a work of separation of 0.44 J/m² for this one", "NaN₃ ends, before relaxing and in one cell of its face, in N, NaN at 0.4 Å, N at 0.9 Å, N at 2.9 Å"], "other_endings": [], "bonding": "shortest distance across 2.56 Å (Au–N, the film's atom first); contacts within 1.17 times their covalent radii and 0.7 Å of both atoms' shortest: Au–Na 6.8 per nm² at 3.12–3.51 Å", "structure": {"cell_A": [[3.551, 5.482, 0.0], [-7.103, 5.482, 0.0], [0.0, 0.0, 44.8]], "symbols": "N Na N N N Na N N N Na N N N Na N N N Na N N N Na N N N Na N N N Na N N N Na N N N Na N N N Na N N N Na N N N Na N N N Na N N N Na N N N Na N N N Na N N N Na N N N Na N N N Na N N N Na N N Au Au Au Au Au Au Au Au Au Au Au Au Au Au Au Au Au Au Au Au Au Au Au Au Au Au Au Au Au Au Au Au Au Au Au Au Au Au Au Au Au Au", "substrate_atoms": 84, "positions_from_the_learned_potential_A": [[-1.79, 7.84, 7.07], [-3.56, 9.43, 7.4], [-1.79, 6.71, 7.36], [-1.78, 5.57, 7.65], [-3.56, 9.05, 9.84], [-5.33, 5.21, 10.18], [-3.56, 7.95, 10.23], [-3.55, 6.84, 10.61], [-5.33, 4.72, 12.62], [-3.55, 6.36, 13.06], [-1.78, 9.1, 13.06], [-1.78, 8.01, 13.5], [-3.55, 5.87, 15.47], [-1.78, 7.51, 15.91], [-3.55, 10.25, 15.91], [-3.55, 9.16, 16.35], [-1.78, 7.02, 18.32], [-3.55, 8.66, 18.76], [-1.78, 5.92, 18.76], [-5.33, 4.83, 19.2], [-3.55, 8.19, 21.22], [-5.33, 4.35, 21.62], [-3.56, 7.08, 21.61], [-3.57, 5.98, 21.99], [-1.75, 9.44, 24.09], [-3.54, 5.54, 24.45], [-1.76, 8.28, 24.3], [-1.78, 7.14, 24.53], [-5.34, 7.84, 7.07], [-0.01, 3.95, 7.4], [-5.34, 6.71, 7.36], [-5.33, 5.57, 7.65], [-0.01, 3.57, 9.84], [1.77, 5.21, 10.18], [-0.0, 2.47, 10.23], [0.0, 1.36, 10.61], [1.78, 4.72, 12.62], [0.0, 0.88, 13.06], [1.78, 3.62, 13.06], [-5.33, 8.01, 13.5], [0.0, 0.38, 15.47], [-5.33, 7.51, 15.91], [0.0, 4.77, 15.91], [0.0, 3.68, 16.35], [-5.33, 7.02, 18.32], [0.0, 3.18, 18.76], [-5.33, 5.92, 18.76], [1.78, 4.83, 19.2], [-0.0, 2.69, 21.21], [1.78, 4.33, 21.63], [-0.01, 1.6, 21.64], [-0.02, 0.51, 22.06], [1.77, 3.87, 24.16], [-0.02, 0.03, 24.48], [1.76, 2.75, 24.5], [-5.35, 7.11, 24.86], [-1.79, 2.36, 7.07], [-3.56, 3.95, 7.4], [1.77, 6.71, 7.36], [1.77, 5.57, 7.65], [-3.56, 3.57, 9.84], [-1.78, 5.21, 10.18], [-0.0, 7.95, 10.23], [0.0, 6.84, 10.61], [-1.78, 4.72, 12.62], [0.0, 6.36, 13.06], [-1.78, 3.62, 13.06], [-1.78, 2.53, 13.5], [0.0, 5.87, 15.47], [-1.78, 2.03, 15.91], [-3.55, 4.77, 15.91], [-3.55, 3.68, 16.35], [-1.78, 1.53, 18.32], [-3.55, 3.18, 18.76], [1.78, 5.92, 18.76], [-1.78, 4.83, 19.2], [-0.01, 8.17, 21.23], [-1.78, 4.35, 21.61], [0.01, 7.06, 21.62], [0.04, 5.96, 22.02], [-1.76, 3.89, 24.06], [-0.01, 5.51, 24.49], [-1.81, 2.78, 24.44], [-1.85, 1.69, 24.86], [-0.47, 1.58, 37.73], [2.57, 5.1, 35.67], [-0.47, 1.58, 33.58], [2.58, 5.1, 31.51], [-0.47, 1.58, 29.41], [2.55, 5.06, 27.42], [-1.99, 3.92, 37.73], [-2.5, 1.97, 35.67], [-1.99, 3.93, 33.58], [-2.49, 1.97, 31.51], [-2.01, 3.91, 29.42], [1.02, 7.41, 27.32], [0.54, 5.49, 37.73], [0.04, 3.53, 35.67], [0.55, 5.5, 33.58], [0.03, 3.54, 31.51], [0.54, 5.51, 29.45], [0.04, 3.59, 27.41], [-3.52, 6.27, 37.73], [-4.02, 4.32, 35.67], [-3.51, 6.28, 33.58], [-4.02, 4.32, 31.51], [-3.53, 6.28, 29.42], [-4.02, 4.32, 27.37], [-0.98, 7.84, 37.73], [-1.49, 5.88, 35.67], [-0.98, 7.84, 33.58], [-1.5, 5.88, 31.5], [-0.97, 7.84, 29.42], [-1.54, 5.87, 27.37], [-5.04, 8.62, 37.73], [-5.55, 6.67, 35.67], [-5.03, 8.63, 33.58], [-5.55, 6.67, 31.52], [-5.05, 8.6, 29.45], [-5.57, 6.69, 27.31], [-6.05, 4.71, 37.73], [-3.01, 8.23, 35.67], [-6.05, 4.71, 33.58], [-2.99, 8.25, 31.49], [-6.03, 4.75, 29.42], [-2.98, 8.26, 27.4]], "relaxed_positions_A": [[-1.79, 7.84, 7.07], [-3.56, 9.43, 7.4], [-1.79, 6.71, 7.36], [-1.78, 5.57, 7.65], [-3.56, 9.05, 9.84], [-5.33, 5.21, 10.18], [-3.56, 7.95, 10.23], [-3.55, 6.84, 10.61], [-5.33, 4.72, 12.62], [-3.55, 6.36, 13.06], [-1.78, 9.1, 13.06], [-1.78, 8.01, 13.5], [-3.55, 5.87, 15.47], [-1.78, 7.51, 15.91], [-3.55, 10.25, 15.91], [-3.55, 9.16, 16.35], [-1.78, 7.02, 18.32], [-3.55, 8.66, 18.76], [-1.78, 5.92, 18.76], [-5.33, 4.83, 19.2], [-3.54, 8.19, 21.23], [-5.33, 4.35, 21.64], [-3.56, 7.08, 21.6], [-3.57, 5.97, 21.98], [-1.74, 9.46, 24.12], [-3.53, 5.56, 24.46], [-1.76, 8.3, 24.3], [-1.78, 7.15, 24.49], [-5.34, 7.84, 7.07], [-0.01, 3.95, 7.4], [-5.34, 6.71, 7.36], [-5.33, 5.57, 7.65], [-0.01, 3.57, 9.84], [1.77, 5.21, 10.18], [-0.0, 2.47, 10.23], [0.0, 1.36, 10.61], [1.78, 4.72, 12.62], [0.0, 0.88, 13.06], [1.78, 3.62, 13.06], [-5.33, 8.01, 13.5], [0.0, 0.38, 15.47], [-5.33, 7.51, 15.91], [0.0, 4.77, 15.91], [0.0, 3.68, 16.35], [-5.33, 7.02, 18.32], [0.0, 3.18, 18.76], [-5.33, 5.92, 18.76], [1.78, 4.83, 19.2], [0.01, 2.69, 21.2], [1.78, 4.33, 21.64], [-0.01, 1.6, 21.63], [-0.02, 0.51, 22.07], [1.79, 3.9, 24.15], [-0.01, 0.06, 24.5], [1.77, 2.77, 24.48], [-5.34, 7.13, 24.82], [-1.79, 2.36, 7.07], [-3.56, 3.95, 7.4], [1.77, 6.71, 7.36], [1.77, 5.57, 7.65], [-3.56, 3.57, 9.84], [-1.78, 5.21, 10.18], [-0.0, 7.95, 10.23], [0.0, 6.84, 10.61], [-1.78, 4.72, 12.62], [0.0, 6.36, 13.06], [-1.78, 3.62, 13.06], [-1.78, 2.53, 13.5], [0.0, 5.87, 15.47], [-1.78, 2.03, 15.91], [-3.55, 4.77, 15.91], [-3.55, 3.68, 16.35], [-1.78, 1.53, 18.32], [-3.55, 3.18, 18.76], [1.78, 5.92, 18.76], [-1.78, 4.83, 19.2], [-0.01, 8.17, 21.22], [-1.78, 4.35, 21.61], [0.02, 7.06, 21.62], [0.04, 5.96, 22.01], [-1.75, 3.91, 24.04], [-0.0, 5.53, 24.49], [-1.81, 2.81, 24.43], [-1.87, 1.71, 24.85], [-0.48, 1.57, 37.69], [2.57, 5.09, 35.63], [-0.47, 1.58, 33.54], [2.57, 5.1, 31.49], [-0.48, 1.58, 29.39], [2.55, 5.05, 27.42], [-2.0, 3.92, 37.69], [-2.51, 1.96, 35.63], [-1.99, 3.92, 33.54], [-2.49, 1.97, 31.49], [-2.02, 3.9, 29.41], [1.01, 7.4, 27.34], [0.54, 5.49, 37.69], [0.03, 3.53, 35.63], [0.54, 5.49, 33.54], [0.03, 3.54, 31.48], [0.54, 5.51, 29.44], [0.03, 3.59, 27.41], [-3.52, 6.27, 37.69], [-4.03, 4.31, 35.63], [-3.52, 6.27, 33.54], [-4.03, 4.31, 31.49], [-3.53, 6.27, 29.42], [-4.03, 4.31, 27.36], [-0.98, 7.84, 37.69], [-1.49, 5.88, 35.63], [-0.98, 7.84, 33.54], [-1.5, 5.88, 31.49], [-0.97, 7.84, 29.41], [-1.54, 5.87, 27.37], [-5.04, 8.62, 37.69], [-5.55, 6.66, 35.63], [-5.04, 8.62, 33.54], [-5.55, 6.67, 31.5], [-5.06, 8.6, 29.44], [-5.57, 6.68, 27.33], [-6.06, 4.7, 37.69], [-3.01, 8.23, 35.63], [-6.05, 4.71, 33.54], [-3.0, 8.24, 31.48], [-6.04, 4.74, 29.41], [-2.99, 8.25, 27.42]], "largest_force_eV_per_A": 0.06}, "notes_on_the_results": {"known_limit": "Against measurements of liquid metals on crystals with a gap, this method's works of separation did worse than predicting no change. They are those of ideal, clean faces, and can be many times the measured ones, above all on diamond, SiC and nitrides. Our DFT code often warns that a k-mesh, which is shifted off Γ, lacks the crystal's symmetry. For 107 bulk crystals with that warning, the HSE06 gaps were within 0.1 eV of VASP's. Its effect on the slabs is untested. "}, "run_times": ["structure search with the learned potential PET-MAD and D3 (126 atoms): 554 s on 16 vCPUs (AMD EPYC).", "r²SCAN+rVV10 potentials and edges of a bulk crystal in our DFT code (4 atoms): 3 s on 16 vCPUs (AMD EPYC).", "HSE06 band edges of a bulk crystal in our DFT code (4 atoms): 7 s on 16 vCPUs (AMD EPYC).", "r²SCAN+rVV10 relaxation of a slab in our DFT code, 3 runs (42 to 126 atoms): 26 to 179 s each on 16 vCPUs (AMD EPYC, Intel Xeon).", "r²SCAN+rVV10 single point of a slab in our DFT code, 3 runs (42 to 126 atoms): 36 to 355 s each on 16 vCPUs (AMD EPYC, Intel Xeon)."]}